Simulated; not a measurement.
{"series": "Wet etching by F⁻, with no further water molecules: SiF₃ bound to another Si through O", "what_changes": "the group that leaves", "about": "These values are gathered from the members' own records, and the series may have further members that aren't given here. A pair of members is compared in the methods that have both. The methods disagree on it if two put it in opposite orders, each by more than any stated margin, and it's otherwise too close to tell if one is within that margin. Signs are counted likewise. A percentage is null where the mean size is within the margin. Agreement between methods doesn't show that they're right.", "quantities": [{"quantity": "the free-energy barrier at 25 °C, in kJ/mol, as the largest rise from the separate reactants, their complex or an intermediate", "methods_and_checks": ["Each cluster is a free molecule, whose name gives the bond that breaks after a dash, or as atoms 1 and 2 of its SMILES, and one step's rate isn't a film's etch rate. The functionals' values are def2-TZVPD single points by PySCF 2.15.1, in SMD water unless another continuum is named, on B3LYP-D4's structures, which a learned potential proposed, and with B3LYP-D4's vibrations. Any CCSD(T) is Psi4 1.11's DLPNO, with MP2's correction to the basis limit and ωB97M-V's solvation. The separate reactants are the cluster alone, and the etchant with its waters, each at 1 mol/L but for water, which is pure. Every method's barrier is along the path whose top is the lowest found by ωB97M-V, though it may start from a minimum beside that path, and every method's highest free energy is on that same path, which needn't be the lowest by the other methods. These calculations missed their check against measurements. ωB97M-V's barriers are 13 kJ/mol (17%) off on average for molecules in water, and order 49 of 53 clearly different pairs rightly, but its differences are about as far off as the measured ones are large. Against films' etch rates it's 27 kJ/mol (30%) off for Si, Ge and their compounds, and 44 (54%) too low for metals' oxides. It orders only 24 of 35 clear pairs of films rightly, and wrongly makes nitride faster than silica in dilute HF, and Ge slower than Si in H₂O₂.", "The continuum alone hydrates a small ion too weakly, so with few waters the separate reactants lie too high, by tens of kJ/mol where there are none, and the levels above them are too low. The barrier can still be much higher, with so little water to carry a proton or hydrate the group that leaves."], "members": [{"member": "SiF₃–OSiH₃", "note": "Associative. Its record lists a doubt.", "ωB97M-V": 147.7, "PBE0-D3(BJ)": 145.3, "r²SCAN-D4": 142.6, "LC-ωPBE-D3(BJ)": 154.6, "CCSD(T)": 142.3, "ωB97M-V in C-PCM": 166.8}, {"member": "SiF₃–OSi(OH)₃", "note": "Associative. Its record lists a doubt.", "ωB97M-V": 143.0, "PBE0-D3(BJ)": 142.7, "r²SCAN-D4": 141.1, "LC-ωPBE-D3(BJ)": 148.6, "CCSD(T)": 137.2, "ωB97M-V in C-PCM": 165.8}], "agreement": {"margin": 4.0, "all methods": {"on_each_member's_sign": {"agree": 2, "disagree": 0}, "on_each_pair's_order": {"agree": 0, "disagree": 0, "too_close_to_tell": 1}}, "PBE0-D3(BJ) against ωB97M-V": {"on_each_member's_sign": {"agree": 2, "disagree": 0}, "on_each_pair's_order": {"agree": 0, "disagree": 0, "too_close_to_tell": 1}, "mean_difference": -1.35, "mean_absolute_difference_as_percent_of_the_mean_size": 0.9, "mean_absolute_difference_in_changes_between_members_as_percent_of_their_mean_size": 44.7}, "r²SCAN-D4 against ωB97M-V": {"on_each_member's_sign": {"agree": 2, "disagree": 0}, "on_each_pair's_order": {"agree": 0, "disagree": 0, "too_close_to_tell": 1}, "mean_difference": -3.5, "mean_absolute_difference_as_percent_of_the_mean_size": 2.4, "mean_absolute_difference_in_changes_between_members_as_percent_of_their_mean_size": 68.1}, "LC-ωPBE-D3(BJ) against ωB97M-V": {"on_each_member's_sign": {"agree": 2, "disagree": 0}, "on_each_pair's_order": {"agree": 1, "disagree": 0}, "mean_difference": 6.25, "mean_absolute_difference_as_percent_of_the_mean_size": 4.3, "mean_absolute_difference_in_changes_between_members_as_percent_of_their_mean_size": 27.7}, "CCSD(T) against ωB97M-V": {"on_each_member's_sign": {"agree": 2, "disagree": 0}, "on_each_pair's_order": {"agree": 1, "disagree": 0}, "mean_difference": -5.6, "mean_absolute_difference_as_percent_of_the_mean_size": 3.9, "mean_absolute_difference_in_changes_between_members_as_percent_of_their_mean_size": 8.5}, "ωB97M-V in C-PCM against ωB97M-V": {"on_each_member's_sign": {"agree": 2, "disagree": 0}, "on_each_pair's_order": {"agree": 0, "disagree": 0, "too_close_to_tell": 1}, "mean_difference": 21.0, "mean_absolute_difference_as_percent_of_the_mean_size": 14.4, "mean_absolute_difference_in_changes_between_members_as_percent_of_their_mean_size": 78.7}}}, {"quantity": "the path's highest free energy above the separate reactants at 25 °C, in kJ/mol", "methods_and_checks": ["Each cluster is a free molecule, whose name gives the bond that breaks after a dash, or as atoms 1 and 2 of its SMILES, and one step's rate isn't a film's etch rate. The functionals' values are def2-TZVPD single points by PySCF 2.15.1, in SMD water unless another continuum is named, on B3LYP-D4's structures, which a learned potential proposed, and with B3LYP-D4's vibrations. Any CCSD(T) is Psi4 1.11's DLPNO, with MP2's correction to the basis limit and ωB97M-V's solvation. The separate reactants are the cluster alone, and the etchant with its waters, each at 1 mol/L but for water, which is pure. Every method's barrier is along the path whose top is the lowest found by ωB97M-V, though it may start from a minimum beside that path, and every method's highest free energy is on that same path, which needn't be the lowest by the other methods. These calculations missed their check against measurements. ωB97M-V's barriers are 13 kJ/mol (17%) off on average for molecules in water, and order 49 of 53 clearly different pairs rightly, but its differences are about as far off as the measured ones are large. Against films' etch rates it's 27 kJ/mol (30%) off for Si, Ge and their compounds, and 44 (54%) too low for metals' oxides. It orders only 24 of 35 clear pairs of films rightly, and wrongly makes nitride faster than silica in dilute HF, and Ge slower than Si in H₂O₂.", "The continuum alone hydrates a small ion too weakly, so with few waters the separate reactants lie too high, by tens of kJ/mol where there are none, and the levels above them are too low. The barrier can still be much higher, with so little water to carry a proton or hydrate the group that leaves."], "members": [{"member": "SiF₃–OSiH₃", "ωB97M-V": 33.1, "PBE0-D3(BJ)": 34.8, "r²SCAN-D4": 21.7, "LC-ωPBE-D3(BJ)": 46.6, "CCSD(T)": 28.0, "ωB97M-V in C-PCM": 53.4}, {"member": "SiF₃–OSi(OH)₃", "ωB97M-V": 29.1, "PBE0-D3(BJ)": 32.3, "r²SCAN-D4": 21.5, "LC-ωPBE-D3(BJ)": 41.1, "CCSD(T)": 22.9, "ωB97M-V in C-PCM": 53.6}], "agreement": {"margin": 4.0, "all methods": {"on_each_member's_sign": {"agree": 2, "disagree": 0}, "on_each_pair's_order": {"agree": 0, "disagree": 0, "too_close_to_tell": 1}}, "PBE0-D3(BJ) against ωB97M-V": {"on_each_member's_sign": {"agree": 2, "disagree": 0}, "on_each_pair's_order": {"agree": 0, "disagree": 0, "too_close_to_tell": 1}, "mean_difference": 2.45, "mean_absolute_difference_as_percent_of_the_mean_size": 7.9, "mean_absolute_difference_in_changes_between_members_as_percent_of_their_mean_size": null}, "r²SCAN-D4 against ωB97M-V": {"on_each_member's_sign": {"agree": 2, "disagree": 0}, "on_each_pair's_order": {"agree": 0, "disagree": 0, "too_close_to_tell": 1}, "mean_difference": -9.5, "mean_absolute_difference_as_percent_of_the_mean_size": 30.5, "mean_absolute_difference_in_changes_between_members_as_percent_of_their_mean_size": null}, "LC-ωPBE-D3(BJ) against ωB97M-V": {"on_each_member's_sign": {"agree": 2, "disagree": 0}, "on_each_pair's_order": {"agree": 0, "disagree": 0, "too_close_to_tell": 1}, "mean_difference": 12.8, "mean_absolute_difference_as_percent_of_the_mean_size": 41.0, "mean_absolute_difference_in_changes_between_members_as_percent_of_their_mean_size": null}, "CCSD(T) against ωB97M-V": {"on_each_member's_sign": {"agree": 2, "disagree": 0}, "on_each_pair's_order": {"agree": 0, "disagree": 0, "too_close_to_tell": 1}, "mean_difference": -5.65, "mean_absolute_difference_as_percent_of_the_mean_size": 18.2, "mean_absolute_difference_in_changes_between_members_as_percent_of_their_mean_size": null}, "ωB97M-V in C-PCM against ωB97M-V": {"on_each_member's_sign": {"agree": 2, "disagree": 0}, "on_each_pair's_order": {"agree": 0, "disagree": 0, "too_close_to_tell": 1}, "mean_difference": 22.4, "mean_absolute_difference_as_percent_of_the_mean_size": 72.0, "mean_absolute_difference_in_changes_between_members_as_percent_of_their_mean_size": null}}}]}